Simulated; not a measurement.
{"material": "P-4m2 Ga₂AsP(100) [zincblende (110)] on P2₁/m In₆S₇(100)", "family": "junctions of semiconductors and insulators", "design": {"substrate": "In6S7", "film": "Ga2AsP", "fit": 1}, "method": "One abrupt interface between two stoichiometric slabs in vacuum, at 0 K, with the film strained to the substrate. Indices are on the axes of each space group's standard setting. Each crystal was relaxed beforehand in r²SCAN+rVV10 in VASP. The learned potential PET-MAD ranked its faces and endings, and with D3 chose the arrangement, and but for magnetic metals and some other magnets set the film's thinning and inner displacements and each slab's far face, which DFT holds as they are. r²SCAN+rVV10 in our DFT code (PAW, 480 eV, dipole correction) relaxed up to 6 Å on each side of the interface, and the same atoms of each slab alone, for up to three pairs of endings. The values are those of the pair with the highest work of separation less the cost of its two cuts, which is the potential's less what the bare slabs gain in DFT. Band edges are those of the unstrained bulk crystals in HSE06, plus any spin–orbit shift from r²SCAN in VASP, lined up by the atoms' potentials in each slab's middle, and followed to the interface along any field there.", "check_against_measurements": {"summary": "The valence offsets were compared with published measurements on 103 pairs, whatever face was measured, and the conduction offsets on 40, many of them derived from measured gaps. They were 0.91 and 0.93 eV off (root mean square). Half of the valence offsets were within 0.38 eV, but 19 missed by over 1 eV, and the worst by 3.9 eV. Sorted afterwards, those with a face that is said to be made neutral by a partly filled plane, or with a warning of a field, did no better than predicting no change, and those with a gap of over 6 eV were about 1.2 eV off. The work and the dipole are unchecked. About a fifth of the library was added after this comparison: most of its magnets, ordered alloys and semimetals, every crystal of over 24 atoms, and those with Pr, Nd or a noble gas.", "properties": {"valence offset": {"bar": "missed, with a mean error in a change of 0.92 eV, against a bar of 0.35 and 1.76 for predicting no change", "least_change_taken_as_resolved": "0.95 eV"}, "conduction offset": {"bar": "missed, with a mean error in a change of 0.70 eV, against a bar of 0.35 and 1.42 for predicting no change", "least_change_taken_as_resolved": "0.95 eV"}}}, "warnings": ["Under this face, Ga₂AsP's ordered cell has planes with unlike shares of As and P, where a random alloy's are alike. So its bare levels and the values belong to this ordering and ending, and needn't be the alloy's.", "Only those faces of In₆S₇ that have small cells were tried, so it may have one of lower energy.", "Ga₂AsP is a small ordered cell, which stands for a crystal whose mixed atoms are usually disordered. Its gap and band edges may differ from a random one's by a few tenths of an eV.", "Nothing tests how far the two crystals would react in time, or whether this interface could be grown. Other faces, endings or oxygen contents can give very different values."], "caution": "Some of these results are doubtful; see the notes after them.", "substrate": {"formula": "In6S7", "space_group": "P2_1/m", "lattice_lengths_A": [9.13, 3.886, 17.212], "face": "(100)", "cells_in_the_ending": 1, "outer_planes_before_relaxing": "In, S₂ at 0.7 Å, In₂ at 1.7 Å, S₂ at 2.6 Å", "on_the_relaxed_bare_face": "each element's outermost atom lies at a depth of 0.0 Å for S and 0.6 Å for In", "hse06_gap_eV": 0.71, "r2scan_rvv10_gap_without_spin_orbit_coupling_eV": 0.34, "spin_orbit_coupling_included": true, "bare_ionisation_energy_eV": 5.24, "bare_electron_affinity_eV": 4.53}, "film": {"formula": "Ga2AsP", "space_group": "P-4m2", "lattice_lengths_A": [3.912, 3.912, 5.561], "face": "(100)", "cells_in_the_ending": 1, "outer_planes_before_relaxing": "GaP, GaAs at 2.0 Å", "on_the_relaxed_bare_face": "each element's outermost atom lies at a depth of 0.0 Å for P, 0.5 Å for Ga and 2.1 Å for As", "note": "The lattice lengths are the unstrained crystal's, and the bare levels the strained film's.", "hse06_gap_eV": 1.76, "r2scan_rvv10_gap_without_spin_orbit_coupling_eV": 1.45, "spin_orbit_coupling_included": true, "bare_ionisation_energy_eV": 5.44, "bare_electron_affinity_eV": 3.68}, "fit": "3 cells of Ga₂AsP(100) on 1 of In₆S₇(100), with [010] along [010], in 66.9 Å² and 150 atoms; the film is strained by +3.2% and −0.7% in the plane and −0.9% along its normal", "values": {"valence_offset_eV": -0.48, "conduction_offset_eV": 0.57, "work_of_separation_J_per_m2": 0.91, "shortest_distance_across_A": 2.32, "interface_dipole_eV": -0.28, "alignment": "straddling (type I), with the lower conduction edge in In₆S₇ and the higher valence edge in In₆S₇"}, "standard_errors": {"work_of_separation_J_per_m2": 0.01, "valence_offset_eV": 0.26, "conduction_offset_eV": 0.26, "interface_dipole_eV": 0.42, "shortest_distance_across_A": 0.1}, "definitions": {"valence_offset_eV": "The film's valence edge less the substrate's.", "conduction_offset_eV": "The film's conduction edge less the substrate's.", "work_of_separation_J_per_m2": "The energy to part the interface into two relaxed slabs, with the film still strained.", "shortest_distance_across_A": "The shortest distance between an atom of the substrate and one of the film.", "interface_dipole_eV": "How far joining raises the film's levels against the substrate's, from where a common vacuum level puts them.", "standard_errors": "Rough allowances for tied endings, a field in a slab, charge in r²SCAN's bands or a semimetal's gap on the k-mesh. They aren't statistical, and leave out the method's own error."}, "search": ["the learned potential PET-MAD, with D3's dispersion, relaxed 96 placings of 6 pairs of endings, and has a work of separation of 0.83 J/m² for this one", "In₆S₇ ends, before relaxing and in one cell of its face, in In, S₂ at 0.7 Å, In₂ at 1.7 Å, S₂ at 2.6 Å", "Ga₂AsP ends, before relaxing and in one cell of its face, in GaP, GaAs at 2.0 Å", "Ga₂AsP's indices are on its ordered cell's axes, and its (100) is the (110) face of its parent zincblende"], "other_endings": ["in the same DFT with In₆S₇ ending in InS₂, In₂ at 1.1 Å, S₂ at 2.0 Å, InS₂ at 2.7 Å, which ranks 0.04 J/m² behind: valence offset +0.04 eV, conduction offset +1.09 eV, dipole +0.57 eV and work of separation 0.93 J/m², with a bare ionisation energy of 4.91 eV for In₆S₇ and P–S nearest across (its joined cell's furthest atom, of S, moved 1.10 Å)", "in the same DFT with In₆S₇ ending in InS₂, In₂ at 1.1 Å, S₂ at 2.0 Å, InS₂ at 2.7 Å and Ga₂AsP ending in GaAs, GaP at 2.0 Å, which ranks 0.16 J/m² behind: valence offset −0.08 eV, conduction offset +0.98 eV, dipole +0.45 eV and work of separation 0.81 J/m², with a bare ionisation energy of 4.91 eV for In₆S₇, a bare ionisation energy of 5.44 eV for Ga₂AsP and As–S nearest across (its joined cell's furthest atom, of S, moved 1.09 Å)", "another pair of endings ties with the first, in this ranking or in the potential's alone, so its values could have come first"], "bonding": "shortest distance across 2.32 Å (Ga–S, the film's atom first); contacts within 1.17 times their covalent radii and 0.7 Å of both atoms' shortest: Ga–S 3.0 per nm² at 2.32–2.33 Å, P–In 3.0 per nm² at 2.55–2.65 Å, Ga–In 1.5 per nm² at 2.68 Å", "structure": {"cell_A": [[3.886, 0.0, 0.0], [0.0, 17.212, 0.0], [0.0, 0.0, 64.0]], "symbols": "In S S In In S S In S S S In In In In S S S In S S In In S S In In S S In In S S In S S S In In In In S S S In S S In In S S In In S S In In S S In S S S In In In In S S S In S S In In S S In Ga As Ga P Ga As Ga P Ga As Ga P Ga As Ga P Ga As Ga P Ga As Ga P Ga As Ga P Ga As Ga P Ga As Ga P Ga As Ga P Ga As Ga P Ga As Ga P Ga As Ga P Ga As Ga P Ga As Ga P Ga As Ga P Ga As Ga P Ga As Ga P", "substrate_atoms": 78, "positions_from_the_learned_potential_A": [[2.75, 1.84, 7.7], [2.26, 5.09, 7.19], [2.96, 14.37, 7.81], [2.92, 12.34, 9.07], [0.33, 5.2, 8.67], [2.92, 9.79, 9.21], [1.03, 0.16, 9.57], [2.95, 15.68, 9.91], [3.18, 3.33, 10.18], [0.98, 12.49, 10.65], [0.86, 6.58, 10.67], [0.98, 9.93, 10.88], [0.98, 1.92, 11.53], [2.84, 5.45, 12.01], [2.92, 14.37, 12.38], [2.91, 0.89, 12.81], [2.91, 11.96, 13.24], [0.97, 4.01, 13.28], [0.97, 8.78, 13.4], [2.91, 7.22, 13.93], [0.97, 14.93, 13.96], [2.91, 2.61, 14.69], [0.97, 12.51, 14.94], [0.97, 9.98, 15.73], [0.97, 1.33, 15.91], [2.91, 16.22, 15.96], [0.97, 6.64, 16.51], [2.91, 4.32, 16.56], [2.91, 12.89, 16.74], [2.91, 10.36, 17.53], [0.97, 3.04, 17.78], [2.91, 7.93, 18.5], [0.97, 15.64, 18.54], [2.91, 14.09, 19.07], [2.91, 1.64, 19.19], [0.97, 10.9, 19.23], [0.97, 4.76, 19.66], [0.97, 8.52, 20.1], [0.97, 0.13, 20.5], [2.91, 3.64, 20.9], [2.91, 12.46, 21.3], [2.91, 16.22, 21.74], [2.91, 10.08, 22.17], [0.97, 2.12, 22.21], [0.97, 6.89, 22.33], [2.91, 5.34, 22.86], [0.97, 13.05, 22.9], [2.91, 0.73, 23.62], [0.97, 10.62, 23.87], [0.97, 8.09, 24.66], [0.97, 16.66, 24.84], [2.91, 14.34, 24.89], [0.97, 4.76, 25.44], [2.91, 2.43, 25.49], [2.91, 11.0, 25.67], [2.91, 8.47, 26.46], [0.97, 1.16, 26.71], [2.91, 6.05, 27.44], [0.97, 13.76, 27.47], [2.91, 12.2, 28.0], [2.91, 16.97, 28.12], [0.97, 9.02, 28.16], [0.98, 2.83, 28.66], [1.02, 6.68, 29.06], [0.8, 15.55, 29.52], [2.92, 1.61, 29.92], [3.15, 10.31, 30.07], [2.67, 14.31, 30.7], [2.91, 7.78, 30.65], [0.97, 0.33, 31.22], [0.84, 5.01, 31.29], [2.9, 3.27, 32.03], [1.21, 10.52, 31.7], [2.24, 14.42, 33.16], [2.08, 8.46, 32.97], [0.29, 6.69, 33.4], [0.28, 12.88, 33.43], [0.94, 2.06, 33.52], [2.18, 8.22, 56.08], [0.24, 12.75, 56.81], [0.25, 11.41, 54.72], [2.19, 10.03, 54.59], [2.19, 8.61, 52.65], [0.25, 12.85, 52.7], [0.25, 11.41, 50.74], [2.19, 10.02, 50.74], [2.19, 8.62, 48.8], [0.24, 12.88, 48.8], [0.25, 11.41, 46.86], [2.19, 10.02, 46.86], [2.19, 8.62, 44.92], [0.24, 12.88, 44.92], [0.25, 11.41, 42.98], [2.19, 10.02, 42.98], [2.19, 8.62, 41.04], [0.24, 12.88, 41.04], [0.26, 11.42, 39.09], [2.19, 10.02, 39.08], [2.19, 8.62, 37.13], [0.3, 12.89, 37.12], [0.33, 11.37, 35.2], [2.27, 9.97, 35.13], [2.18, 2.48, 56.08], [0.24, 7.01, 56.81], [0.25, 5.67, 54.72], [2.19, 4.29, 54.59], [2.19, 2.87, 52.65], [0.25, 7.12, 52.7], [0.25, 5.67, 50.74], [2.19, 4.28, 50.74], [2.19, 2.89, 48.8], [0.24, 7.15, 48.8], [0.25, 5.67, 46.86], [2.19, 4.28, 46.86], [2.19, 2.89, 44.92], [0.24, 7.15, 44.92], [0.25, 5.67, 42.98], [2.19, 4.28, 42.98], [2.19, 2.89, 41.04], [0.24, 7.15, 41.04], [0.24, 5.68, 39.11], [2.18, 4.31, 39.15], [2.14, 2.9, 37.27], [0.23, 7.13, 37.14], [0.18, 5.44, 35.37], [2.08, 4.08, 35.26], [2.18, 13.95, 56.08], [0.24, 1.27, 56.81], [0.25, 17.15, 54.72], [2.19, 15.76, 54.59], [2.19, 14.35, 52.65], [0.25, 1.38, 52.7], [0.25, 17.14, 50.74], [2.19, 15.75, 50.74], [2.19, 14.36, 48.8], [0.24, 1.41, 48.8], [0.25, 17.14, 46.86], [2.19, 15.75, 46.86], [2.19, 14.36, 44.92], [0.24, 1.41, 44.92], [0.25, 17.14, 42.98], [2.19, 15.75, 42.98], [2.19, 14.36, 41.04], [0.24, 1.41, 41.04], [0.24, 17.1, 39.14], [2.19, 15.72, 39.09], [2.24, 14.39, 37.11], [0.2, 1.43, 37.28], [0.32, 0.11, 35.27], [2.25, 15.94, 35.2]], "relaxed_positions_A": [[2.75, 1.84, 7.7], [2.26, 5.09, 7.19], [2.96, 14.37, 7.81], [2.92, 12.34, 9.07], [0.33, 5.2, 8.67], [2.92, 9.79, 9.21], [1.03, 0.16, 9.57], [2.95, 15.68, 9.91], [3.18, 3.33, 10.18], [0.98, 12.49, 10.65], [0.86, 6.58, 10.67], [0.98, 9.93, 10.88], [0.98, 1.92, 11.53], [2.84, 5.45, 12.01], [2.92, 14.37, 12.38], [2.91, 0.89, 12.81], [2.91, 11.96, 13.24], [0.97, 4.01, 13.28], [0.97, 8.78, 13.4], [2.91, 7.22, 13.93], [0.97, 14.93, 13.96], [2.91, 2.61, 14.69], [0.97, 12.51, 14.94], [0.97, 9.98, 15.73], [0.97, 1.33, 15.91], [2.91, 16.22, 15.96], [0.97, 6.64, 16.51], [2.91, 4.32, 16.56], [2.91, 12.89, 16.74], [2.91, 10.36, 17.53], [0.97, 3.04, 17.78], [2.91, 7.93, 18.5], [0.97, 15.64, 18.54], [2.91, 14.09, 19.07], [2.91, 1.64, 19.19], [0.97, 10.9, 19.23], [0.97, 4.76, 19.66], [0.97, 8.52, 20.1], [0.97, 0.13, 20.5], [2.91, 3.64, 20.9], [2.91, 12.46, 21.3], [2.91, 16.22, 21.74], [2.91, 10.08, 22.17], [0.97, 2.12, 22.21], [0.97, 6.89, 22.33], [2.91, 5.34, 22.86], [0.97, 13.05, 22.9], [2.91, 0.73, 23.62], [0.97, 10.62, 23.87], [0.97, 8.09, 24.66], [0.97, 16.66, 24.84], [2.91, 14.34, 24.89], [0.97, 4.76, 25.44], [2.91, 2.43, 25.49], [2.91, 11.0, 25.67], [2.91, 8.47, 26.46], [0.97, 1.16, 26.71], [2.91, 6.05, 27.44], [0.97, 13.76, 27.47], [2.91, 12.2, 28.0], [2.91, 16.97, 28.12], [0.97, 9.02, 28.16], [0.99, 2.81, 28.68], [1.0, 6.68, 29.05], [0.79, 15.51, 29.5], [2.91, 1.59, 29.93], [3.11, 10.28, 30.04], [2.67, 14.29, 30.69], [2.9, 7.71, 30.63], [0.95, 0.28, 31.23], [0.84, 5.0, 31.31], [2.9, 3.23, 32.05], [1.17, 10.46, 31.7], [2.26, 14.42, 33.16], [2.09, 8.45, 32.98], [0.27, 6.7, 33.42], [0.31, 12.89, 33.44], [0.95, 2.03, 33.48], [2.2, 8.22, 56.09], [0.25, 12.76, 56.82], [0.26, 11.42, 54.74], [2.2, 10.04, 54.6], [2.2, 8.62, 52.67], [0.26, 12.86, 52.72], [0.26, 11.41, 50.76], [2.2, 10.03, 50.75], [2.2, 8.63, 48.82], [0.26, 12.89, 48.82], [0.26, 11.41, 46.88], [2.2, 10.03, 46.88], [2.2, 8.63, 44.94], [0.26, 12.89, 44.94], [0.26, 11.41, 43.0], [2.2, 10.03, 43.0], [2.2, 8.63, 41.06], [0.26, 12.89, 41.06], [0.27, 11.42, 39.1], [2.2, 10.02, 39.09], [2.2, 8.63, 37.13], [0.31, 12.89, 37.12], [0.35, 11.37, 35.19], [2.29, 9.97, 35.14], [2.2, 2.49, 56.09], [0.25, 7.02, 56.82], [0.26, 5.68, 54.74], [2.2, 4.3, 54.6], [2.2, 2.88, 52.67], [0.26, 7.13, 52.72], [0.26, 5.68, 50.76], [2.2, 4.29, 50.75], [2.2, 2.89, 48.82], [0.26, 7.16, 48.82], [0.26, 5.68, 46.88], [2.2, 4.29, 46.88], [2.2, 2.89, 44.94], [0.26, 7.16, 44.94], [0.26, 5.68, 43.0], [2.2, 4.29, 43.0], [2.2, 2.89, 41.06], [0.26, 7.16, 41.06], [0.26, 5.69, 39.12], [2.2, 4.31, 39.17], [2.15, 2.9, 37.27], [0.24, 7.14, 37.15], [0.17, 5.44, 35.38], [2.08, 4.08, 35.27], [2.2, 13.96, 56.09], [0.25, 1.28, 56.82], [0.26, 17.16, 54.74], [2.2, 15.77, 54.6], [2.2, 14.36, 52.67], [0.26, 1.39, 52.72], [0.26, 17.15, 50.76], [2.2, 15.76, 50.75], [2.2, 14.37, 48.82], [0.26, 1.42, 48.82], [0.26, 17.15, 46.88], [2.2, 15.76, 46.88], [2.2, 14.37, 44.94], [0.26, 1.42, 44.94], [0.26, 17.15, 43.0], [2.2, 15.76, 43.0], [2.2, 14.37, 41.06], [0.26, 1.42, 41.06], [0.26, 17.1, 39.15], [2.21, 15.73, 39.1], [2.26, 14.4, 37.1], [0.22, 1.43, 37.29], [0.35, 0.12, 35.26], [2.29, 15.95, 35.2]], "largest_force_eV_per_A": 0.07}, "notes_on_the_results": {"warnings": ["The joined cell has rearranged, moving an atom of S in In₆S₇ by 2.0 Å, and another search could end elsewhere.", "Alone, the slab of In₆S₇ has rearranged, moving an atom of S by 1.4 Å. Its bare levels are that slab's, and the work is measured against it."]}, "run_times": ["structure search with the learned potential PET-MAD and D3 (150 atoms): 431 s on 16 vCPUs (AMD EPYC).", "r²SCAN+rVV10 potentials and edges of a bulk crystal in our DFT code, 2 runs (4 to 26 atoms): 7 to 20 s each on 16 vCPUs (AMD EPYC, Intel Xeon).", "HSE06 band edges of a bulk crystal in our DFT code (26 atoms): 10 s on 60 vCPUs (AMD EPYC).", "HSE06 band edges of a bulk crystal in our DFT code (4 atoms): 6 s on 16 vCPUs (AMD EPYC).", "r²SCAN+rVV10 relaxation of a slab in our DFT code, 7 runs (72 to 150 atoms): 125 to 916 s each on 16 vCPUs (Intel Xeon).", "r²SCAN+rVV10 single point of a slab in our DFT code, 7 runs (72 to 150 atoms): 100 to 650 s each on 16 vCPUs (Intel Xeon)."]}